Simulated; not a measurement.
{"property": "energy of slip along a plane", "host": "Zr", "host_structure": "hcp", "slip": "slip by 1/3[-1 2 -1 0] on (1 0 -1 0)", "condition": "+2% of biaxial strain", "series": ["The slip by 1/3[-1 2 -1 0] on (1 0 -1 0) in hcp Zr, by biaxial strain"], "definition": "It's the generalised stacking-fault energy: the excess over the perfect crystal, for each unit of area, as the crystal above a plane slips on that below. Its highest value is the unstable fault energy, and isn't a dislocation's Peierls barrier. On the straight path the atoms and the cell relax only along the normal. Its second half mirrors its first. On the free path they also relax sideways, at right angles to the vector. No atom relaxes along the vector, and the plane keeps its smallest cell, so a lower route may exist. The strain lies in the fault's plane, and the crystal is free along the normal.", "method": "r²SCAN, with plane waves and PAW, in a leaning periodic cell of 16 atoms with no vacuum, and one slip plane in its 22 Å. The learned potential PET-MAD mapped 121 shifts, up to 1.1 Å to either side of the straight path, in the unstrained neutral crystal. Its lowest route gave the free path's starts. The plane waves faded out smoothly about a cutoff of 300 eV, with Gaussian smearing of 0.2 eV, and energies are taken to zero width. It was relaxed on 14×9×2 k-points, and its energy is on 26×17×4. The DFT code's search for lower electronic states ran on each final structure, and included magnetic ones. PBEsol, RPBE and LDA repeated the highest points as single points on r²SCAN's structures, at 300, 300 and 300 eV. The structures were scaled by 0.986 for PBEsol, 1.007 for RPBE and 0.976 for LDA, which brings the pure host to that functional's own volume. There is no spin–orbit coupling, and no vibration or temperature. Neighbours are listed out to 3.89 Å, or to 1.22 times the nearest one's distance if that is more.", "known_errors": "The energy of slip hasn't been checked against measurements. Cells half as long again moved six curves' tops by 0.3% on average. A search on a wider grid, with about four times the points, found no lower unbroken path for any of 20 curves drawn at random. The effect of strain or of carriers hasn't been checked against measurements.", "geometry_r2SCAN": {"vector_in_the_printed_cells_ang": [-3.31, 0.0, 0.0], "its_length_ang": 3.31, "gap_between_the_atomic_planes_ang": 1.905}, "straight_path": {"highest_energy_mJ_per_m2": {"r2SCAN": 318, "PBEsol": 288, "RPBE": 311, "LDA": 267}, "agreement": "The methods agree on the sign. They span 51, or 17% of their mean size.", "its_share_of_the_vector": 0.37, "steepest_slope_r2SCAN_GPa": 4.23, "curve_r2SCAN": {"share_of_the_vector": [0.083, 0.167, 0.25, 0.333, 0.37, 0.417, 0.5], "energy_mJ_per_m2": [47.6, 156, 253, 311, 318, 313, 302], "restoring_stress_GPa": [3.12, 4.08, 2.97, 1.06, 0.23, -0.39, 0.0], "expansion_along_the_normal_ang": [0.01, 0.04, 0.08, 0.12, 0.13, 0.14, 0.16], "shortest_distance_across_the_plane_ang": ["Zr–Zr 3.10", "Zr–Zr 3.04", "Zr–Zr 3.00", "Zr–Zr 2.95", "Zr–Zr 2.93", "Zr–Zr 2.91", "Zr–Zr 2.90"]}, "at_the_highest_point_r2SCAN": {"on_the_coarser_mesh_mJ_per_m2": 320, "nearest_inequivalent_atoms": [{"element": "Zr", "height_ang": -4.68, "neighbours_ang": "2 Zr at 3.147, 4 Zr at 3.201, 4 Zr at 3.254, 2 Zr at 3.310"}, {"element": "Zr", "height_ang": -3.71, "neighbours_ang": "2 Zr at 3.136, 2 Zr at 3.245, 4 Zr at 3.254, 2 Zr at 3.263, 2 Zr at 3.310"}, {"element": "Zr", "height_ang": -2.0, "neighbours_ang": "1 Zr at 2.934, 2 Zr at 3.136, 2 Zr at 3.147, 4 Zr at 3.296, 2 Zr at 3.310"}, {"element": "Zr", "height_ang": -0.9, "neighbours_ang": "1 Zr at 2.934, 2 Zr at 3.263, 4 Zr at 3.296, 2 Zr at 3.310, 2 Zr at 3.414, 2 Zr at 3.808"}], "cell_ang": [[3.31, 0.0, 0.0], [0.0, 5.258, 0.0], [-1.225, 0.0, 22.24]], "atoms_ang": ["Zr 0.000 3.944 0.961", "Zr 1.655 1.315 1.850", "Zr 1.655 3.944 3.721", "Zr 0.000 1.315 4.638", "Zr 0.000 3.944 6.461", "Zr 1.655 1.315 7.428", "Zr 1.655 3.944 9.139", "Zr 0.000 1.315 10.240", "Zr 2.085 3.944 12.040", "Zr 0.430 1.315 13.142", "Zr 0.430 3.944 14.852", "Zr 2.085 1.315 15.819", "Zr 2.085 3.944 17.643", "Zr 0.430 1.315 18.560", "Zr 0.430 3.944 20.431", "Zr 2.085 1.315 21.320"]}}, "free_path": {"highest_energy_mJ_per_m2": {"r2SCAN": 305, "PBEsol": 298, "RPBE": 304, "LDA": 285}, "agreement": "The methods agree on the sign. They span 20, or 7% of their mean size.", "its_share_of_the_vector": 0.61, "curve_r2SCAN": {"share_of_the_vector": [0.083, 0.167, 0.25, 0.333, 0.417, 0.5, 0.583, 0.61, 0.667, 0.75, 0.833, 0.917], "energy_mJ_per_m2": [47.6, 156, 246, 296, 304, 299, 304, 305, 296, 246, 156, 47.6], "restoring_stress_GPa": [3.12, 4.04, 2.67, 1.0, -0.11, 0.0, 0.11, -0.13, -1.0, -2.67, -4.04, -3.12], "expansion_along_the_normal_ang": [0.01, 0.05, 0.09, 0.11, 0.14, 0.16, 0.14, 0.13, 0.11, 0.09, 0.05, 0.01], "move_to_the_side_ang": [0.0, -0.01, -0.05, -0.09, -0.1, -0.04, -0.1, -0.1, -0.09, -0.05, -0.01, 0.0], "shortest_distance_across_the_plane_ang": ["Zr–Zr 3.10", "Zr–Zr 3.04", "Zr–Zr 3.01", "Zr–Zr 2.97", "Zr–Zr 2.94", "Zr–Zr 2.92", "Zr–Zr 2.94", "Zr–Zr 2.96", "Zr–Zr 2.97", "Zr–Zr 3.01", "Zr–Zr 3.04", "Zr–Zr 3.10"]}, "at_the_highest_point_r2SCAN": {"on_the_coarser_mesh_mJ_per_m2": 308, "nearest_inequivalent_atoms": [{"element": "Zr", "height_ang": -4.67, "neighbours_ang": "2 Zr at 3.153, 1 Zr at 3.190, 2 Zr at 3.204, 3 Zr at 3.227, 2 Zr at 3.267, 2 Zr at 3.310"}, {"element": "Zr", "height_ang": -3.73, "neighbours_ang": "1 Zr at 3.119, 1 Zr at 3.182, 2 Zr at 3.228, 2 Zr at 3.238, 2 Zr at 3.255, 2 Zr at 3.267, 2 Zr at 3.310"}, {"element": "Zr", "height_ang": -1.99, "neighbours_ang": "1 Zr at 2.956, 1 Zr at 3.119, 2 Zr at 3.153, 1 Zr at 3.182, 2 Zr at 3.212, 2 Zr at 3.310, 2 Zr at 3.356"}, {"element": "Zr", "height_ang": -0.93, "neighbours_ang": "1 Zr at 2.956, 1 Zr at 3.193, 2 Zr at 3.212, 2 Zr at 3.255, 2 Zr at 3.310, 2 Zr at 3.356, 1 Zr at 3.551, 1 Zr at 3.758"}], "cell_ang": [[3.31, 0.0, 0.0], [0.0, 5.258, 0.0], [1.291, 0.099, 22.243]], "atoms_ang": ["Zr 3.310 3.942 0.964", "Zr 1.655 1.315 1.848", "Zr 1.655 3.937 3.725", "Zr 3.310 1.307 4.632", "Zr 3.310 3.957 6.468", "Zr 1.655 1.304 7.415", "Zr 1.655 3.895 9.151", "Zr 3.310 1.176 10.215", "Zr 1.291 4.179 12.071", "Zr 2.946 1.460 13.134", "Zr 2.946 4.050 14.870", "Zr 1.291 1.396 15.818", "Zr 1.291 4.047 17.654", "Zr 2.946 1.417 18.561", "Zr 2.946 4.038 20.437", "Zr 1.291 1.411 21.322"]}}, "perfect_crystal_r2SCAN": {"space_group": "P6_3/mmc (194)", "unstrained_cell_to_which_the_indices_refer": {"a_ang": 3.245, "b_ang": 3.245, "c_ang": 5.155, "alpha": 90.0, "beta": 90.0, "gamma": 120.0}, "bulk_modulus_at_fixed_shape_and_sites_GPa": 95, "stress_xx_yy_zz_GPa_tension_positive": [3.0, 3.5, 0.0], "atoms": [{"element": "Zr", "neighbours_ang": "8 Zr at 3.223, 2 Zr at 3.247, 2 Zr at 3.310"}]}, "run_times": ["r²SCAN relaxation of the perfect crystal, in the DFT code (2 atoms): 15 s on 8 vCPUs (AMD EPYC).", "a search of paths of slip on the learned potential PET-MAD (10 atoms): 21 s on 16 vCPUs (AMD EPYC).", "r²SCAN single points of the perfect crystal, in the DFT code (16 atoms): 324 s on 8 vCPUs (AMD EPYC).", "r²SCAN relaxations and single points along a slip, in the DFT code, 5 runs (16 atoms): 445 to 11,006 s each on 16 vCPUs (AMD EPYC 9755, Intel Xeon, Intel Xeon 6975P-C).", "PBEsol search for the perfect crystal's volume, in the DFT code (2 atoms): 27 s on 8 vCPUs (Intel Xeon).", "PBEsol single points on r²SCAN's structures, in the DFT code (16 atoms): 221 s on 16 vCPUs (AMD EPYC).", "RPBE search for the perfect crystal's volume, in the DFT code (2 atoms): 25 s on 8 vCPUs (Intel Xeon).", "RPBE single points on r²SCAN's structures, in the DFT code (16 atoms): 732 s on 16 vCPUs (AMD EPYC).", "LDA search for the perfect crystal's volume, in the DFT code (2 atoms): 25 s on 8 vCPUs (Intel Xeon).", "LDA single points on r²SCAN's structures, in the DFT code (16 atoms): 755 s on 16 vCPUs (Intel Xeon)."]}